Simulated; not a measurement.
{"formula": "La2Pt9Ga", "space_group": "Cmmm", "property": "plasma frequency and Fermi velocity", "method": {"name": "r²SCAN", "program": "The DFT code and BoltzTraP2 26.3.1", "known_error": "In our tests on 28 metals, its plasma frequencies missed the measured ones by 13% in the median and were mostly too high, most of all in the magnets Fe and FeSn, at 1.7 and 2.6 times the measured."}, "notes": ["BoltzTraP2 interpolated the bands from 1099 irreducible k-points. The sums over the Fermi surface are at 300 K, without spin–orbit coupling. The plasma frequency is Drude's, unscreened. All electrons are taken to have one mean free path λ, which isn't calculated. Correlations that make electrons heavier are left out."], "values": {"plasma_frequency_eV": 3.52, "rms_fermi_velocity_1e5_m_per_s": 4.23, "resistivity_times_mean_free_path_1e-16_ohm_m2": 17.8, "lowest_plasma_frequency_eV": 3.27, "highest_plasma_frequency_eV": 3.72, "resistivity_times_mean_free_path_along_best_axis_1e-16_ohm_m2": 16.2, "resistivity_times_mean_free_path_along_worst_axis_1e-16_ohm_m2": 20.5}, "structure": {"cell": {"a": 5.508, "b": 9.167, "c": 8.827}, "sites": [["La", "4k", 0, 0, 0.2368], ["Pt", "2b", 0.5, 0, 0], ["Pt", "4e", 0.25, 0.25, 0], ["Pt", "4f", 0.25, 0.25, 0.5], ["Pt", "8n", 0, 0.3361, 0.2542], ["Ga", "2c", 0.5, 0, 0.5]], "relaxed_in": "r²SCAN", "starting_structure": "a guess, made by putting other elements into another crystal's structure, and relaxing or resizing it with learned potentials"}, "ground_state": {"method": "r²SCAN", "program": "dft", "energy_above_hull_meV_per_atom": 0, "magnetic_order": "none"}, "notes_on_the_results": {"notes": ["The plasma frequency is 3.72 eV along c, 3.55 along a and 3.27 along b, with a root mean square of 3.52. On their own k-mesh, these sums have 0.49 states per eV and atom at the Fermi level.", "The resistivity times λ is 16.2 × 10⁻¹⁶ Ω m² along c, 17.3 along a and 20.5 along b, with a harmonic mean of 17.8."]}, "run_times": {"this_property": ["r²SCAN single point with band energies, 8 runs (12 atoms, 180 k-points): from 9 s (bands at 78 k-points) to 34 s (bands at 550 k-points) on 16 vCPUs (AMD EPYC), summing to 3.6 min.", "BoltzTraP2, band interpolation and Boltzmann transport, 4 runs (12 atoms, 8 bands): from 3 s (78 irreducible k-points) to 7 s (1,099 irreducible k-points) on 4 vCPUs (AMD EPYC), summing to 18 s.", "Together these used 58 vCPU-minutes."]}}